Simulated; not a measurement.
{"formula": "ZnSc2(SeO3)4", "space_group": "Pc", "property": "elastic stiffness", "method": {"name": "r²SCAN, from the stresses under strains of about 1% with the atoms relaxed, at 0 K", "program": "dft", "known_error": "In our tests of r²SCAN on semiconductors and insulators without moments, the bulk modulus was typically 6% from the measured one (167 crystals), and the shear modulus 4%, mostly too high (57)."}, "notes": ["The constants are the independent ones, in Voigt's notation, with x along a and y in the plane of a and b.", "The first three moduli are a polycrystal's, as Hill's means of Reuss's and Voigt's bounds, and they give the sound speeds and the Debye temperature. The hydrostatic bulk modulus is a single crystal's, in the limit of zero pressure. The minimum conductivity is Cahill's estimate of what vibrations alone would carry in the same solid fully disordered, at high temperature, and isn't the crystal's.", "An elastically stable crystal can still have unstable vibrations.", "The remaining notes are on the crystal's structure and ground state.", "The gap in r²SCAN is typically 20 to 30% too narrow, by our tests."], "values": {"bulk_modulus_GPa": 40.4, "shear_modulus_GPa": 22.2, "young_modulus_GPa": 56.3, "poisson_ratio": 0.27, "elastically_stable": true, "elastic_constants_GPa": {"C11": 81.1, "C12": 26.7, "C13": 30.8, "C22": 63.0, "C23": 26.1, "C33": 56.9, "C44": 22.8, "C55": 30.3, "C66": 22.5, "C15": 2.4, "C25": -2.1, "C35": -4.0, "C46": -4.3}, "density_g_per_cm3": 3.81, "hydrostatic_bulk_modulus_GPa": 39.8, "bulk_modulus_bounds_GPa": [39.8, 40.9], "shear_modulus_bounds_GPa": [21.5, 22.9], "universal_anisotropy_index": 0.37, "bulk_over_shear_modulus": 1.82, "young_moduli_along_x_y_z_GPa": [60.6, 48.5, 40.0], "linear_compressibilities_along_x_y_z_per_TPa": [5.18, 9.34, 10.6], "longitudinal_sound_speed_km_per_s": 4.29, "transverse_sound_speed_km_per_s": 2.42, "mean_sound_speed_km_per_s": 2.69, "debye_temperature_K": 323, "minimum_lattice_thermal_conductivity_W_per_m_K": 0.83}, "structure": {"cell": {"a": 8.426, "b": 8.253, "c": 8.334, "beta": 93.22}, "sites": [["Zn", "2a", 0.0007, 0.1003, 0.002], ["Sc", "2a", 0.1553, 0.2647, 0.4084], ["Sc", "2a", 0.6503, 0.2318, 0.9068], ["Se", "2a", 0.333, 0.0628, 0.1166], ["Se", "2a", 0.4802, 0.4457, 0.5841], ["Se", "2a", 0.7532, 0.177, 0.3171], ["Se", "2a", 0.9581, 0.3957, 0.7093], ["O", "2a", 0.0243, 0.4612, 0.3414], ["O", "2a", 0.128, 0.3111, 0.6525], ["O", "2a", 0.1736, 0.1847, 0.166], ["O", "2a", 0.2198, 0.0187, 0.4589], ["O", "2a", 0.3821, 0.3435, 0.4299], ["O", "2a", 0.444, 0.1978, 0.0252], ["O", "2a", 0.5802, 0.289, 0.6758], ["O", "2a", 0.629, 0.4671, 0.9847], ["O", "2a", 0.6419, 0.0136, 0.3429], ["O", "2a", 0.8028, 0.1578, 0.1191], ["O", "2a", 0.8955, 0.2502, 0.842], ["O", "2a", 0.9319, 0.1222, 0.4137]], "relaxed_in": "r²SCAN", "starting_structure": "a guess, made by putting other elements into another crystal's structure, and relaxing or resizing it with learned potentials"}, "ground_state": {"method": "r²SCAN", "program": "dft", "energy_above_hull_meV_per_atom": 0, "magnetic_order": "none"}, "run_times": {"this_property": ["r²SCAN relaxation in a fixed cell for the elastic constants, 9 runs (38 atoms, 36 k-points): from 57 s (6 steps) to 3.3 min (7 steps) on 16 vCPUs, summing to 15 min."]}}